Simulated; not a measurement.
{"property": "cleavage with guests", "host": "LiTaO3", "host_structure": "LiNbO3-type", "plane": "(0 1 -1 2)", "guest": "H between sites", "coverage": "7.12 per nm², which is 2 in 1 of the plane's own cells", "series": ["The cleavage of LiNbO3-type LiTaO3 on (0 1 -1 2), with guests between sites, 2 in 1 cell", "The cleavage of LiNbO3-type LiTaO3 on (0 1 -1 2), with H between sites"], "definition": "The guests lie in an ordered sheet at the cut. The work of separation is the energy to part the crystal at a cut, per unit area, and so is the sum of the two new faces' energies. The rigid one moves the two sides apart with no atom relaxed, and the traction is its slope with the opening. The relaxed work's change for each guest is the guest's energy on the new face less that in the crystal, which is the segregation energy in Rice and Wang's theory of embrittlement. A negative one weakens the crystal. The number of guests is fixed, as in a fast fracture, and every cell is neutral. The relaxed work takes them from their lowest form in the crystal to their lowest on a face, and the rigid one parts the crystal as it has relaxed around them. The rigid values are those of one cut. The cut one layer further along, or one that leaves the guests on the other half, can be weaker. Other defects of the same atoms in the crystal, such as a guest on a host atom's site, with that atom pushed out, weren't searched, and may be lower. The z axis is the plane's normal, so a slab's upper face is (0 1 -1 2).", "method": "r²SCAN in VASP 6.6.1 (a patched build), on 30 sites that are 11.2 Å thick, in a cell of 5.14 × 5.47 Å, with about 12.5 Å of vacuum once they're apart. The learned potential PET-MAD ranked the plane's cuts, of which r²SCAN's lowest was taken, and searched the clean faces for a reconstruction in this cell. It then relaxed the guest from a grid over the faces and from just under them, with the second on either face or in a molecule, and from the crystal's empty spheres and bonds near the cut, in 810 relaxations. r²SCAN relaxed the lowest forms, and every value and structure here is DFT's. In the crystal the plane's lattice and the cell's lean were held, and its height relaxed on the coarser mesh, so the traction at no opening isn't quite zero. The guest was given no moment of its own in its relaxations. Proposed forms in which a layer peels off were left out, since in a metastable crystal they begin another phase. So were clean faces on which the search's heat or hard shakes had put an atom on another element's site, or sunk one metal below another, which takes diffusion. The slab's middle, with 10 of its atoms, was held as in the crystal. The rest was relaxed on 8 k-points, and the energy is on 25 k-points, with Gaussian smearing of 0.07 eV and, where its faces differ, a dipole correction. A relaxation had that only if the slab has a gap and its two vacuum levels differ by over 1 eV. The closed cell has the same points in the plane, and its cut was opened by lengthening its third vector, with fewer points along that as it opens. All values are from plane waves to 600 eV and the PAW datasets Li_sv_GW, Ta_sv_GW, O_GW_new and H_GW. Stresses were corrected for the basis's Pulay stress. Moments, parallel on each face, were tried on the atoms that lose bonds, in the rigid cut and in any low slab with a gap under 0.6 eV. A magnetic state is given if it's over 4 meV lower, so where moments are just setting in, a traction can be too high by a few per cent of the peak. PBEsol and r²SCAN+rVV10 repeated the key energies, and the traction at r²SCAN's peak, as single points on its structures, strained to their own lattices, but for r²SCAN+rVV10, which is on r²SCAN's. HSE06 repeated the relaxed work on the unstrained structures and 8 k-points, with r²SCAN's change to the finer mesh added. The other functionals had the starting moments of r²SCAN's magnetic states, and tried no others. Bader's charges are from critic2. Neighbours are listed out to 2.34 Å, or to 1.22 times the nearest one's distance if that is more, and gaps are those on the k-mesh. There is no spin–orbit coupling, zero-point motion or temperature.", "known_errors": "Values of this sort haven't been checked against measurements. In a few tests, a finer k-mesh, a thicker slab or single points in a second code, our DFT code, moved a guest's change in the relaxed work by about 0.01 eV, or under 1% of its cell's work. A harder search of 9 random cases moved none by over 0.01 eV. Those forms are included, but a face, or a guest on a site, may have a lower one too. The changes in the rigid work and the traction depend far more on the guest's form, and on how it lies to the cut: with N in AlN, two equally low forms give the first as 0.0 and −1.0 eV. ", "doubts": ["The cut's two faces differ, and charge or a field can pass between them through so thin a slab. The work may then depend on its thickness.", "Some of these results are doubtful; see the notes after them."], "change_in_the_relaxed_work_eV_per_guest": {"r2SCAN": -0.88, "PBEsol": -0.76, "r2SCAN+rVV10": -0.86, "HSE06": -0.88}, "agreement_on_that_change": "The methods agree on the sign. They span 0.12 eV, or 14% of their mean size.", "change_in_the_relaxed_work_percent": {"r2SCAN": -45.7, "PBEsol": -43.3, "r2SCAN+rVV10": -38.0, "HSE06": -51.9}, "change_in_the_rigid_work_eV_per_guest": {"r2SCAN": -0.5, "PBEsol": -0.45, "r2SCAN+rVV10": -0.5}, "change_in_the_peak_traction_percent": {"r2SCAN": -13.7, "PBEsol": -12.8, "r2SCAN+rVV10": -12.9}, "agreement_on_the_traction's_change": "The methods agree on the sign. They span 0.9 percentage points, or 7% of their mean size.", "relaxed_work_of_separation_J_per_m2": {"with_guests": {"r2SCAN": 1.189, "PBEsol": 1.136, "r2SCAN+rVV10": 1.603, "HSE06": 0.934}, "clean": {"r2SCAN": 2.19, "PBEsol": 2.0, "r2SCAN+rVV10": 2.59, "HSE06": 1.942}}, "peak_traction_GPa": {"with_guests": {"r2SCAN": 21.0, "PBEsol": 20.4, "r2SCAN+rVV10": 22.3}, "clean": {"r2SCAN": 24.4, "PBEsol": 23.4, "r2SCAN+rVV10": 25.6}}, "cut": {"bonds_broken_in_the_cell": "2 Li–O of 2.03 Å, 2 Ta–O of 2.07 Å, 4 Li–O of 2.28 Å", "outermost_atoms": "2 Li on the upper face and 2 O on the lower", "gap_between_its_atomic_planes_ang": 1.03}, "perfect_crystal_r2SCAN": {"space_group": "R3c (161)", "conventional_cell_to_which_the_indices_refer": {"a_ang": 5.136, "c_ang": 13.798, "gamma": 120.0}, "gap_eV": 4.34, "atoms": [{"element": "O", "neighbours_ang": "1 Ta at 1.915, 1 Li at 2.034, 1 Ta at 2.068, 1 Li at 2.276", "bader_charge_e": -1.29}, {"element": "Ta", "neighbours_ang": "3 O at 1.915, 3 O at 2.068", "bader_charge_e": 2.98}, {"element": "Li", "neighbours_ang": "3 O at 2.034, 3 O at 2.276", "bader_charge_e": 0.9}]}, "guest_in_the_crystal_r2SCAN": {"guests": [{"distance_from_the_cut's_middle_ang": 1.2, "neighbours_ang": "1 H at 0.729, 1 Li at 1.762, 1 O at 2.070, 1 O at 2.111, 1 O at 2.140", "bader_charge_e": -0.04}, {"distance_from_the_cut's_middle_ang": 1.71, "neighbours_ang": "1 H at 0.729, 1 Li at 1.759, 1 O at 1.863, 1 O at 2.244, 1 O at 2.257", "bader_charge_e": -0.01}], "expansion_along_the_normal_ang": 0.18, "gap_eV": 3.78, "starts_on_the_coarser_mesh": [{"start": "one of the search's", "energy_eV": 0.02, "guests": [{"distance_from_the_cut's_middle_ang": 1.29, "neighbours_ang": "1 H at 0.728, 1 Li at 1.750, 1 O at 1.891, 1 O at 2.189, 1 O at 2.283"}, {"distance_from_the_cut's_middle_ang": 1.45, "neighbours_ang": "1 H at 0.728, 1 Li at 1.759, 2 O at 2.082, 1 O at 2.176"}]}, {"start": "one of the search's", "energy_eV": 0.56, "guests": [{"distance_from_the_cut's_middle_ang": 0.74, "neighbours_ang": "1 O at 0.991, 1 O at 1.640, 1 Li at 2.039, 1 Li at 2.309, 1 O at 2.327"}, {"distance_from_the_cut's_middle_ang": 2.1, "neighbours_ang": "1 Ta at 1.726, 1 Li at 1.956, 1 O at 2.093, 1 O at 2.188, 1 O at 2.248"}]}, {"start": "one of the search's", "energy_eV": 0.62, "guests": [{"distance_from_the_cut's_middle_ang": 0.84, "neighbours_ang": "1 O at 0.994, 1 O at 1.645, 1 Li at 2.019, 1 Li at 2.275"}, {"distance_from_the_cut's_middle_ang": 1.48, "neighbours_ang": "1 Ta at 1.719, 1 Li at 1.795, 1 O at 2.073, 1 O at 2.184, 1 O at 2.223"}]}, {"start": "one of the search's", "energy_eV": 0.88, "guests": [{"distance_from_the_cut's_middle_ang": 0.91, "neighbours_ang": "1 O at 0.984, 1 O at 1.812, 1 Li at 2.110, 1 Li at 2.174"}, {"distance_from_the_cut's_middle_ang": 2.21, "neighbours_ang": "1 Ta at 1.715, 1 Li at 1.845, 1 O at 2.161, 2 O at 2.189"}]}, {"start": "one of the search's", "energy_eV": 0.86, "guests": [{"distance_from_the_cut's_middle_ang": 0.87, "neighbours_ang": "1 O at 0.983, 1 O at 1.784, 1 Li at 1.992, 1 Li at 2.122"}, {"distance_from_the_cut's_middle_ang": 2.25, "neighbours_ang": "1 Ta at 1.717, 1 Li at 1.845, 1 O at 2.174, 1 O at 2.198, 1 O at 2.210"}]}, {"start": "one of the search's", "energy_eV": 0.02, "guests": [{"distance_from_the_cut's_middle_ang": 1.33, "neighbours_ang": "1 H at 0.728, 1 Li at 1.743, 1 O at 1.889, 2 O at 2.238"}, {"distance_from_the_cut's_middle_ang": 1.35, "neighbours_ang": "1 H at 0.728, 1 Li at 1.757, 2 O at 2.081, 1 O at 2.171"}]}, {"start": "a shake of the best", "ended": "as the one given"}], "structure": {"cell_ang": [[5.136, 0.0, 0.0], [0.0, 5.472, 0.0], [-2.568, -1.758, 11.39]], "atoms_ang": ["O -1.581 4.480 0.653", "O -1.027 7.226 0.535", "Ta 2.560 -2.514 1.184", "Ta -0.036 5.694 1.145", "O 0.909 3.882 1.437", "O 1.638 6.603 1.447", "O 3.193 2.928 2.961", "O -0.643 5.698 2.946", "Li 2.563 0.791 3.290", "Li -0.012 9.016 3.298", "O 0.995 2.092 4.291", "O 1.549 4.816 4.297", "Ta 5.137 -4.896 4.916", "Ta 2.550 3.300 4.926", "O 3.474 1.482 5.232", "O 4.202 4.227 5.229", "O 5.769 0.587 6.695", "O 1.927 3.297 6.712", "Li 5.145 -1.602 7.021", "Li 2.580 6.558 7.049", "O 3.660 -0.367 8.095", "O 4.134 2.385 8.019", "Ta 7.750 -7.353 8.676", "Ta 5.150 0.881 8.697", "O 6.162 -0.840 8.884", "O 6.841 1.781 8.965", "O 8.163 -1.855 10.535", "O 4.537 0.808 10.525", "Li 7.700 -4.072 10.830", "Li 5.109 4.375 11.066", "H -0.145 -2.661 10.264", "H -4.961 3.221 9.753"]}}, "guest_on_a_face_r2SCAN": {"guests": [{"face": "upper", "height_over_the_host's_outermost_atom_ang": 1.26, "neighbours_ang": "1 H at 0.751, 1 Li at 2.178, 1 O at 2.322", "bader_charge_e": 0.06}, {"face": "upper", "height_over_the_host's_outermost_atom_ang": 1.74, "neighbours_ang": "1 H at 0.751, 1 Li at 2.154", "bader_charge_e": -0.07}], "slab_gap_eV": 2.71, "ionisation_energy_of_the_highest_filled_level_which_may_be_a_surface_state_eV": 5.94, "starts_on_the_coarser_mesh": [{"start": "one of the search's", "ended": "as the one given"}, {"start": "one of the search's", "energy_eV": 0.0}, {"start": "one of the search's", "energy_eV": 0.0}, {"start": "one of the search's", "energy_eV": 0.0}, {"start": "a shake of the best", "energy_eV": 0.0}], "structure": {"cell_ang": [[5.136, 0.0, 0.0], [0.0, 5.472, 0.0], [0.0, 0.0, 22.7]], "atoms_ang": ["O -1.406 4.416 6.092", "O -1.168 7.152 6.092", "Ta 2.685 -2.498 6.822", "Ta -0.122 5.710 6.822", "O 1.131 4.158 6.921", "O 1.431 6.894 6.920", "O 3.255 2.968 8.577", "O -0.689 5.705 8.578", "Li 2.520 0.829 9.022", "Li 0.049 9.038 9.021", "O 1.003 2.125 9.988", "O 1.565 4.861 9.988", "Ta 5.136 -4.868 10.579", "Ta 2.568 3.340 10.579", "O 3.490 1.522 10.923", "O 4.213 4.258 10.923", "O 5.778 0.580 12.384", "O 1.926 3.316 12.384", "Li 5.136 -1.580 12.699", "Li 2.568 6.628 12.699", "O 3.576 -0.271 13.730", "O 4.127 2.464 13.729", "Ta 7.722 -7.245 14.425", "Ta 5.119 0.964 14.419", "O 6.044 -0.862 14.697", "O 6.794 1.875 14.701", "O 8.331 -1.870 16.151", "O 4.523 0.864 16.154", "Li 8.006 -3.752 16.332", "Li 4.848 4.448 16.304", "H -3.948 1.151 17.593", "H 1.764 1.097 18.071"]}}, "clean_slab_r2SCAN": {"slab_gap_eV": 2.73, "ionisation_energy_of_the_highest_filled_level_which_may_be_a_surface_state_eV": 5.93, "largest_move_from_the_crystal's_sites_ang": 0.4}, "rigid_opening_with_guests_r2SCAN": {"columns": ["opening_ang", "energy_J_per_m2", "traction_GPa", "gap_eV"], "rows": ["0 | 0.0 | 0.02 | 3.78", "0.25 | 0.278 | 18.2 | 3.54", "0.45 | 0.681 | 21.0 | 3.27", "0.65 | 1.093 | 19.9 | 3.02", "0.9 | 1.544 | 16.2 | 2.76", "1.4 | 2.167 | 9.1 | 2.38", "2.2 | 2.615 | 3.06 | 1.95", "apart | 2.824 | – | 1.36"]}, "rigid_opening_clean_r2SCAN": {"columns": ["opening_ang", "energy_J_per_m2", "traction_GPa", "gap_eV"], "rows": ["0 | 0.0 | 0.06 | 4.32", "0.25 | 0.312 | 20.8 | 3.89", "0.45 | 0.775 | 24.4 | 3.44", "0.65 | 1.254 | 23.1 | 3.06", "0.9 | 1.782 | 18.9 | 2.67", "1.4 | 2.522 | 10.9 | 2.05", "2.2 | 3.064 | 3.74 | 1.37", "apart | 3.397 | – | 0.11"]}, "notes_on_the_results": {"doubts": ["The clean slab's relaxation reaches its held middle, whose bonds changed by up to 5.3% and whose forces reach 3.3 eV/Å. So a thicker slab may give a lower work."]}, "run_times": ["r²SCAN relaxation of the crystal, in VASP (10 atoms): 512 s on 32 vCPUs (AMD EPYC).", "a search of cuts and their faces on the learned potential PET-MAD (30 atoms): 581 s on 16 vCPUs (AMD EPYC).", "r²SCAN relaxation of a slab, in VASP, 11 runs (30 to 32 atoms): 191 to 6,146 s each on 16 vCPUs (AMD EPYC, Intel Xeon).", "r²SCAN relaxation of a slab, from a shake, in VASP, 2 runs (30 to 32 atoms): 3,169 to 8,040 s each on 16 vCPUs (AMD EPYC).", "a search of faces in a wider cell on the learned potential PET-MAD (30 atoms): 520 s on 16 vCPUs (AMD EPYC).", "a search of a guest's sites on the learned potential PET-MAD (30 atoms): 771 s on 16 vCPUs (AMD EPYC).", "r²SCAN single point of the closed cell, in VASP, 5 runs (30 to 32 atoms): 58 to 515 s each on 16 vCPUs (AMD EPYC, Intel Xeon).", "r²SCAN single point of a slab, in VASP, 6 runs (30 to 32 atoms): 234 to 3,723 s each on 16 vCPUs (AMD EPYC, Intel Xeon).", "r²SCAN single point of a partly opened cut, in VASP, 12 runs (30 to 32 atoms): 236 to 591 s each on 16 vCPUs (AMD EPYC, Intel Xeon).", "PBEsol relaxation of the crystal, in VASP (10 atoms): 180 s on 32 vCPUs (AMD EPYC).", "PBEsol single point of the closed cell, in VASP, 2 runs (30 to 32 atoms): 261 to 460 s each on 16 vCPUs (AMD EPYC).", "PBEsol single point of a slab, in VASP, 4 runs (30 to 32 atoms): 288 to 945 s each on 16 vCPUs (AMD EPYC, Intel Xeon).", "PBEsol single point of a partly opened cut, in VASP, 2 runs (30 to 32 atoms): 285 to 582 s each on 16 vCPUs (AMD EPYC, Intel Xeon).", "r²SCAN+rVV10 single point of the closed cell, in VASP, 2 runs (30 to 32 atoms): 177 to 373 s each on 16 vCPUs (AMD EPYC, Intel Xeon).", "r²SCAN+rVV10 single point of a slab, in VASP, 4 runs (30 to 32 atoms): 444 to 1,255 s each on 16 vCPUs (AMD EPYC, Intel Xeon).", "r²SCAN+rVV10 single point of a partly opened cut, in VASP, 2 runs (30 to 32 atoms): 300 to 846 s each on 16 vCPUs (AMD EPYC, Intel Xeon).", "HSE06 single point of the closed cell, in VASP, 2 runs (30 to 32 atoms): 1,778 to 1,940 s each on 32 vCPUs (AMD EPYC).", "HSE06 single point of a slab, in VASP, 2 runs (30 to 32 atoms): 1,538 to 2,815 s each on 32 vCPUs (AMD EPYC, Intel Xeon).", "a search of a guest's sites in the crystal on the learned potential PET-MAD (30 atoms): 344 s on 16 vCPUs (Intel Xeon).", "r²SCAN relaxation of the crystal with its guest, in VASP, 6 runs (32 atoms): 568 to 2,279 s each on 16 vCPUs (AMD EPYC, Intel Xeon).", "r²SCAN relaxation of the crystal with its guest, from a shake, in VASP (32 atoms): 2,547 s on 16 vCPUs (AMD EPYC)."]}